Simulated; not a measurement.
{"material": "NiSi2", "structure_type": "fluorite", "space_group": "Fm-3m (225)", "method": "Plane-wave PAW DFT, on a perfect, fully ordered crystal. r²SCAN, PBEsol and RPBE each relaxed it at 0 K within its space group, and searched its primitive cell for a lower electronic or magnetic state. Each keeps its own lattice. The main method is r²SCAN, whose lattice and moments any further method takes, with no such search. Spin–orbit coupling is left out unless it's named. The values are thermal means at 295 K over the interpolated bands' Fermi surface, of both spins. ρλ is the resistivity times the mean free path if every state has the same path, and at equal specularity and reflection a lower one usually means that walls and grain boundaries cost less. Its mean is that of the mean conductivity. The ballistic conductance is per area of the named plane. Sheets are counted in the double-zone scheme where the space group sticks bands together. These values have no lab check of their own.", "conventional_cell_by_method": {"r²SCAN": {"a_A": 5.3861}, "PBEsol": {"a_A": 5.3899}, "RPBE": {"a_A": 5.479}}, "primitive_cell_in_r²SCAN": {"vectors_A": [[0.0, 2.693, 2.693], [2.693, 0.0, 2.693], [2.693, 2.693, 0.0]], "fractional_sites": [["Ni", 0.0, 0.0, 0.0], ["Si", 0.25, 0.25, 0.25], ["Si", 0.75, 0.75, 0.75]]}, "by_method": {"r²SCAN": {"rho_lambda_1e-16_ohm_m2": 13.8, "ballistic_conductance_1e15_S_m2": {"(001)": 0.509, "(110)": 0.54, "(111)": 0.572, "mean over all planes": 0.544}, "area_of_both_spins_per_A2": 22.2, "mean_speed_1e5_m_s": 8.11, "states_per_eV_and_atom": 0.272}, "PBEsol": {"rho_lambda_1e-16_ohm_m2": 12.9, "ballistic_conductance_1e15_S_m2": {"(001)": 0.544, "(110)": 0.575, "(111)": 0.613, "mean over all planes": 0.582}, "area_of_both_spins_per_A2": 23.7, "mean_speed_1e5_m_s": 8.04, "states_per_eV_and_atom": 0.289}, "RPBE": {"rho_lambda_1e-16_ohm_m2": 12.6, "ballistic_conductance_1e15_S_m2": {"(001)": 0.562, "(110)": 0.588, "(111)": 0.626, "mean over all planes": 0.597}, "area_of_both_spins_per_A2": 24.3, "mean_speed_1e5_m_s": 8.14, "states_per_eV_and_atom": 0.299}, "r²SCAN with spin–orbit coupling": {"rho_lambda_1e-16_ohm_m2": 13.8, "ballistic_conductance_1e15_S_m2": {"(001)": 0.508, "(110)": 0.538, "(111)": 0.571, "mean over all planes": 0.543}, "area_of_both_spins_per_A2": 22.1, "mean_speed_1e5_m_s": 8.08, "states_per_eV_and_atom": 0.272}, "LAK": {"rho_lambda_1e-16_ohm_m2": 14.3, "ballistic_conductance_1e15_S_m2": {"(001)": 0.492, "(110)": 0.52, "(111)": 0.55, "mean over all planes": 0.524}, "area_of_both_spins_per_A2": 21.4, "mean_speed_1e5_m_s": 7.94, "states_per_eV_and_atom": 0.267}, "TASK": {"rho_lambda_1e-16_ohm_m2": 15.4, "ballistic_conductance_1e15_S_m2": {"(001)": 0.455, "(110)": 0.483, "(111)": 0.513, "mean over all planes": 0.487}, "area_of_both_spins_per_A2": 19.8, "mean_speed_1e5_m_s": 8.52, "states_per_eV_and_atom": 0.237}, "HSE06": {"rho_lambda_1e-16_ohm_m2": 13.9, "ballistic_conductance_1e15_S_m2": {"(001)": 0.5, "(110)": 0.535, "(111)": 0.57, "mean over all planes": 0.54}, "area_of_both_spins_per_A2": 22.0, "mean_speed_1e5_m_s": 9.29, "states_per_eV_and_atom": 0.231}}, "mean_rho_lambda": {"range_across_methods_as_percent_of_their_mean": 21.0, "over_copper's_in_the_same_functional": {"r²SCAN": 2.1, "PBEsol": 1.97, "RPBE": 1.81, "r²SCAN with spin–orbit coupling": 2.1, "LAK": 2.17, "TASK": 2.35, "HSE06": 2.11}}, "sheets_in_r²SCAN_at_0_K_with_at_least_1_percent_of_the_area": [{"copies": 1, "form": "closed, around holes", "percent_of_the_area": 34.0, "mean_speed_1e5_m_s": 10.8}, {"copies": 3, "form": "closed, around electrons", "percent_of_the_area": 53.0, "mean_speed_1e5_m_s": 5.38}, {"copies": 1, "form": "closed, around holes", "percent_of_the_area": 11.0, "mean_speed_1e5_m_s": 13.0}, {"copies": 1, "form": "closed, around holes", "percent_of_the_area": 1.4, "mean_speed_1e5_m_s": 2.74}], "percent_of_the_projected_states_within_0.1_eV_of_the_Fermi_level_in_r²SCAN": {"Ni s": 1, "Ni p": 4, "Ni d": 38, "Si s": 32, "Si p": 24, "Si d": 2}, "run_times": ["r²SCAN relaxation of the crystal, with a search for lower electronic states, in the DFT code (3 atoms): 20 s on 16 vCPUs (AMD EPYC).", "PBEsol relaxation of the crystal, with a search for lower electronic states, in the DFT code (3 atoms): 10 s on 32 vCPUs (AMD EPYC).", "RPBE relaxation of the crystal, with a search for lower electronic states, in the DFT code (3 atoms): 11 s on 32 vCPUs (AMD EPYC).", "r²SCAN Fermi surface, in the DFT code (3 atoms): 17 s on 16 vCPUs (Intel Xeon).", "PBEsol Fermi surface, in the DFT code (3 atoms): 5 s on 16 vCPUs (AMD EPYC).", "RPBE Fermi surface, in the DFT code (3 atoms): 4 s on 16 vCPUs (AMD EPYC).", "r²SCAN with spin–orbit coupling Fermi surface, in the DFT code (3 atoms): 8 s on 16 vCPUs (AMD EPYC).", "LAK Fermi surface, in the DFT code (3 atoms): 6 s on 16 vCPUs (AMD EPYC).", "TASK Fermi surface, in the DFT code (3 atoms): 7 s on 16 vCPUs (AMD EPYC).", "HSE06 Fermi surface, in the DFT code (3 atoms): 22 s on 16 vCPUs (Intel Xeon)."]}